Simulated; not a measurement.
{"title": "Ordered monolayers of R–C≡CH (R = phenyl) on Si(100)-(2×1), with one H on each dimer atom", "method": "Plane-wave PAW DFT in VASP 6.6.1, at 0 K with no vibrations. rev-vdW-DF2 relaxed the structures, and r²SCAN+rVV10, optB88-vdW and BEEF-vdW are single points on those. The three vdW-DFs use VASP's recommended PAW datasets at 500 eV, and r²SCAN+rVV10 harder ones at 600 eV. The single points have real-space projectors, a dipole correction and on a metal a finer mesh of k-points than the relaxations. Smearing is Gaussian, of 0.15 eV on a metal and otherwise 0.03, and energies are extrapolated to none. At each density, rigid molecules with extended chains were packed from random starts, the learned potential PET-MAD-S with D3 relaxed and varied the best of those, and DFT relaxed the lowest few. The free molecule is the lowest of up to four conformers, with its chain extended.", "known_errors": "This kind of calculation missed our marks against measured monolayers, each of which was compared at its measured density, or else at the one with the lowest energy per molecule. For 33 layers the change of work function was off by 0.5 to 0.6 eV (69 to 87%, by the functional), mostly too negative, which is about as poor as guessing one value. Only 8 of those were measured from a clean face, and there rev-vdW-DF2 was off by 0.4 eV (56%). The tilts of 22 were off by 23° (109%), mostly too large. The thicknesses of 13 were off by 18%, and the densities of 18 by 19%, both mostly too small. The energies are unchecked. A second, harder search of 55 random layers found a packing over 0.1 eV lower for 3 of them, by up to 0.3 eV (16%). It moved their changes of work function, which depend strongly on the packing, by about 0.14 eV (12%) on average, and by up to 1.6 eV. Finer k-points moved 16 layers' energies by at most 0.02 eV (0.3% on average). The layer is a perfect crystal with at most three molecules in its cell, on a flat face. So small a cell can space the heads unevenly, which overstates a layer's crowding. A real layer has disordered chains, domains and pinholes, and may rebuild the face, as thiolates do on Cu, Ag and Au by binding adatoms. The search started from the stated form of the head, with acidic protons free to move, so another form may be lower. No barrier to forming the layer, or to its falling apart, was calculated. The energies leave out the entropy that a gas loses on binding, and any solvent, so they don't by themselves say which density forms. ", "face": {"name": "Si(100)-(2×1), with one H on each dimer atom", "made": "The slab was cut from the bulk crystal, with 7 atomic layers and an H-capped back. The lowest 2 layers and their H are held. It keeps the lattice constants of r²SCAN+rVV10, and was relaxed again in each layer's own cell.", "caveat": "This is the flat monohydride, whereas a wafer that was last cleaned in HF is rougher and richer in H."}, "molecule": {"formula": "C₈H₆", "smiles": "C#Cc1ccccc1", "R": "phenyl"}, "equation": "Si–H* + R–C≡CH → Si–CH=CHR*", "notation": "* marks what is on the face, and a negative energy is downhill from the clean face and the gas. A tilt is from the face's normal, and the thickness runs from the clean face's highest atom to each molecule's highest, both other than H, and is averaged over the cell's molecules. The change of work function is that of the vacuum level over the face, against that under the slab. It leaves out band bending.", "layers": [{"molecules_per_nm²": 3.38, "area_per_molecule_Å²": 29.5, "molecules_in_the_cell": 2, "k_points": "2×3", "energy_of_the_equation_per_molecule_eV": {"rev-vdW-DF2": -2.43, "r²SCAN+rVV10": -2.54, "optB88-vdW": -2.54, "BEEF-vdW": -2.15}, "energy_per_area_in_rev-vdW-DF2_eV_per_nm²": -8.2, "change_of_work_function_eV": {"rev-vdW-DF2": -0.88, "r²SCAN+rVV10": -0.9, "optB88-vdW": -0.88, "BEEF-vdW": -0.88}, "tilt_of_each_tail_degrees": [27, 27], "thickness_Å": 6.0, "each_molecule's_bonds_to_the_face_Å": ["C–Si 1.87", "C–Si 1.87"], "packings_relaxed_with_the_potential": 80, "DFT's_other_packings_above_it_eV_per_molecule": [0.01, 0.06]}], "structure_of_one_layer": {"molecules_per_nm²": 3.38, "cell_Å": [[8.154, -2.718, 0.0], [5.436, 5.436, 0.0], [0.0, 0.0, 36.0]], "atoms_Å": ["Si -0.00 -0.00 1.93 held", "H 4.63 4.63 1.01 held", "H 0.81 0.81 1.01 held", "Si 5.44 0.00 1.93 held", "H 4.63 -0.80 1.00 held", "H 6.24 0.80 1.00 held", "Si 4.08 1.36 3.29 held", "Si 9.51 1.36 3.29 held", "Si 2.74 -0.02 4.65", "Si 8.13 0.02 4.65", "Si 4.07 -1.36 6.10", "Si 1.36 1.36 5.94", "Si 8.15 2.71 7.51", "Si 0.00 -0.00 7.26", "Si 6.87 -1.44 8.75", "Si 4.01 1.44 8.76", "Si 11.36 2.22 10.00", "Si 2.21 0.52 9.98", "H 2.58 0.15 11.39", "Si 2.72 2.72 1.93 held", "H 1.91 1.91 1.01 held", "H 3.52 3.52 1.01 held", "Si 8.15 2.72 1.93 held", "H 7.35 1.91 1.00 held", "H 8.96 3.52 1.00 held", "Si 6.79 4.08 3.29 held", "Si 6.79 -1.36 3.29 held", "Si 5.46 2.69 4.65", "Si 10.85 2.74 4.65", "Si 6.79 1.36 6.10", "Si 4.08 4.08 5.94", "Si 5.44 -0.00 7.51", "Si 2.72 2.72 7.26", "Si 9.59 1.28 8.75", "Si 6.73 4.15 8.76", "Si 8.64 -0.50 10.00", "Si 4.93 3.24 9.98", "H 5.30 2.87 11.39", "C 10.83 2.62 11.75", "C 9.54 2.82 12.10", "C 9.02 3.12 13.44", "C 9.79 2.99 14.61", "C 9.25 3.31 15.85", "C 7.94 3.77 15.96", "C 7.15 3.89 14.81", "C 7.68 3.56 13.57", "H 11.61 2.70 12.52", "H 8.76 2.77 11.32", "H 10.82 2.64 14.54", "H 9.87 3.21 16.75", "H 7.52 4.02 16.94", "H 6.11 4.22 14.88", "H 7.06 3.63 12.67", "C 8.11 -0.10 11.75", "C 6.82 0.10 12.11", "C 6.30 0.40 13.44", "C 7.07 0.27 14.61", "C 6.54 0.59 15.85", "C 5.22 1.05 15.96", "C 4.44 1.17 14.81", "C 4.97 0.84 13.57", "H 8.89 -0.02 12.52", "H 6.04 0.05 11.32", "H 8.11 -0.08 14.54", "H 7.16 0.49 16.75", "H 4.81 1.31 16.94", "H 3.40 1.51 14.88", "H 4.35 0.92 12.67"]}, "run_times": ["rev-vdW-DF2 relaxation of a molecule in VASP, with the learned potential PET-MAD-S choosing the steps (14 atoms): 182 s on 32 vCPUs (AMD EPYC).", "single points of a molecule in VASP, in rev-vdW-DF2, optB88-vdW, BEEF-vdW (14 atoms): 249 s on 32 vCPUs (AMD EPYC).", "single points of a molecule in VASP, in r²SCAN+rVV10 (14 atoms): 200 s on 32 vCPUs (AMD EPYC).", "search over packings with the learned potential PET-MAD-S and D3 (68 atoms): 435 s on 32 vCPUs (AMD EPYC).", "rev-vdW-DF2 relaxation in VASP, with the learned potential PET-MAD-S choosing the steps, 3 runs (68 atoms): 204 to 320 s each on 32 vCPUs (AMD EPYC, Intel Xeon).", "rev-vdW-DF2 relaxation in VASP, with the learned potential PET-MAD-S choosing the steps, 3 runs (40 atoms): 225 to 793 s each on 16 vCPUs (AMD EPYC, Intel Xeon).", "single points in VASP, in rev-vdW-DF2, optB88-vdW, BEEF-vdW (68 atoms): 344 s on 32 vCPUs (AMD EPYC).", "single points in VASP, in r²SCAN+rVV10, 2 runs (40 to 68 atoms): 252 to 319 s each on 32 vCPUs (AMD EPYC).", "single points in VASP, in rev-vdW-DF2, with spin (68 atoms): 273 s on 32 vCPUs (AMD EPYC).", "single points in VASP, in rev-vdW-DF2, optB88-vdW, BEEF-vdW (40 atoms): 379 s on 16 vCPUs (AMD EPYC)."]}